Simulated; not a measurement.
{"property": "local vibrational modes of a defect", "host": "silicon", "formula": "Si", "defect": "Ge on a site of Si paired with an interstitial Cl", "symbol": "Ge_Si–Cl_i", "charge": "+1", "space_group_of_the_host": "Fd-3m", "series": ["Local modes of an interstitial Cl paired with another defect, in silicon", "Local modes of Ge_Si–Cl_i in silicon, by charge", "Local modes of Ge_Si–Cl_i(+1) across hosts"], "method": "Every value is calculated by DFT, and not measured, in the plane-wave PAW program VASP 6.6.1, and is in the meta-GGA r²SCAN unless it's under another method's name. The cell has 216 sites, on the lattice of r²SCAN in our DFT code, with one mean-value k-point, a cutoff of 500 eV and the PAW files Cl_GW, Ge_d and Si. Its charge has a uniform background, and its forces no correction for that. Each run began with a rough one in PBEsol, from neutral atoms, whose mismatch in charge can set off a BRMIX warning there. The form and spin that it starts from were the lowest at this charge in HSE06, in a search of many sites, shapes and spins in our DFT code, on an earlier build, in which this charge is stable for some Fermi levels. That leaves out states whose carrier spreads into the host's bands. Such a search misses a lower form in about 4% of cases. r²SCAN relaxed that start, and moved the light atom (Cl#1) by ±0.02 Å along three axes. The other force constants began as the perfect supercell's in r²SCAN, with guessed springs for new bonds. Those that a local mode needs were then calculated, by further moves along it, until at least 95% of it lay along calculated moves. That analysis is by our own code. To compare methods, the GGAs PBEsol and RPBE were each set to relax the defect in that cell, and to move it there along the highest of those modes, up to three (only the highest of a degenerate set), allowing for a small change in their shape. All keep that one lattice. Each method's own would change its values. There is no dispersion term, spin–orbit coupling, temperature or zero-point expansion of the lattice.", "lab_check": "For modes of heavier atoms, r²SCAN passed a check against 45 measured lines in semiconductors, with none in an oxide. It found no mode for one. Its harmonic values of the rest were 2.0% off on average and 9% at worst, and its changes between defects in one host were 8% off, with the right sign in 269 of the 270 that were over 3%. HSE06 was about 2% off, and PBEsol and RPBE 3 to 4% too low. Over both H and heavier atoms, 45 isotope shifts were 4.6% off. Most of the measured lines were read in abstracts, reviews and tables, and no mode in a gap of the host's bands was among them.", "known_error": "In four defects in silicon, a 2×2×2 k-mesh changed the local modes in this cell by at most 1.3%. But it changed the two of H beside Pt by 6% and 25%, and H beside Ag didn't converge on it, so a defect with a deep level and a soft bond can be much further off. Harder PAW files at 950 eV changed 115 defects' modes by 0.5% on average and 7% at most. Moving every atom changed three defects' by at most 0.2%. A mode near a band's edge can count as local in one cell and not in another, and one can be missed if it's weakly localised, above all in a gap, or if it lies mostly on a displaced neighbour. Under 1,000 cm⁻¹ HSE06's values, which come from its forces, are now and then rough. ", "definitions": "A local mode here lies outside the perfect crystal's phonon bands (over 1% above their top, or in a gap and 2.5% clear of them), and has at least 30% of its kinetic energy on the light atoms and their neighbours. The defect's other atoms may have modes of their own, which are given apart, and only where they were calculated and lie over 2% above the bands. The point group is that of the atoms within about 3 Å of the defect, to 0.05 Å. Modes that it makes degenerate are given as one, at their mean, since the cell's shape and its k-points can split them, and can lower the point group too. Wavenumbers are harmonic unless they're called anharmonic, and are for each element's commonest isotope. Whether a mode shows in infrared absorption or Raman scattering isn't calculated. A light atom's force constants and own wavenumbers are with every other atom held, along its three principal axes, and aren't lines of a spectrum. Its quartiles are those of the wavenumbers among which its kinetic energy along that axis is shared once all atoms move. Inside the host's bands these are rough, since they rest mostly on the perfect crystal's force constants, and are no sharp lines. A small v is a vacancy.", "notes": ["In a cell of 64 sites with one k-point its structure, its electrons or its highest mode changed, so the methods aren't compared there, and HSE06 wasn't run.", "Its values may then still depend on the cell's size and the k-points."], "structure_in_r²SCAN": {"shape": "One Cl lies between the sites, with 2 Si at 2.14 Å. One Ge lies on a 4-fold site of Si, with 4 Si at 2.36 to 2.41 Å. Those two atoms are 3.29 Å apart. Of the host's other atoms, these have drawn apart: Si–Si from 2.36 to 3.95 Å.", "point_group": "C1", "atoms_Å": {"Cl#1": "0.000 0.000 0.000", "Si#2": "1.715 -1.153 -0.549", "Si#3": "-0.533 1.179 1.705", "Ge#4": "2.785 0.678 -1.615", "Si#5": "2.715 -2.124 1.282", "Si#6": "1.304 2.166 2.686"}, "largest_force_left_eV/Å": 0.004}, "electrons_in_r²SCAN": {"net_spin_μB": 0, "least_gap_within_one_spin_at_the_k_point_eV": 1.04, "energies_of_other_net_spins_above_it_unrelaxed_eV": {"2 μB": 1.02}}, "top_of_the_host's_phonon_bands_in_r²SCAN": "519 cm⁻¹, from the force constants of a perfect cell of 216 sites.", "local_modes": [{"r²SCAN_wavenumber_cm⁻¹": 533, "degeneracy": 1, "lies": "3% above the host's phonon bands", "motion": "Cl#1 moves to and fro between Si#2 and Si#3, lengthening one distance as it shortens the other: an asymmetric stretch.", "shares_of_its_kinetic_energy": {"Si#3": 0.15, "Si#2": 0.15, "Cl#1": 0.13, "Si#6": 0.12, "Si#5": 0.11}, "moves_for_a_longest_of_1": {"Cl#1": "0.46 -0.48 -0.47", "Si#2": "-0.75 0.33 -0.52", "Si#3": "0.57 0.44 0.70", "Si#5": "0.21 -0.05 0.83", "Si#6": "-0.87 -0.12 -0.16"}, "changes_of_bonds_with_those_moves": {"Cl#1–Si#2": -1.4, "Cl#1–Si#3": 1.41}, "isotopes_in_r²SCAN": [{"change": "³⁷Cl in place of ³⁵Cl at Cl#1", "wavenumber_cm⁻¹": 531, "shift_cm⁻¹": -1.6}], "by_method_cm⁻¹": {"r²SCAN": 533, "PBEsol": 517, "RPBE": 524}, "methods'_range_as_%_of_their_mean": 3.0}], "light_atoms_in_r²SCAN": [{"atom": "Cl#1", "neighbours_Å": {"Si#2": 2.138, "Si#3": 2.14}, "angle_between_them_°": 135, "principal_axes": [{"axis": "-0.58 0.57 0.58", "force_constant_eV/Å²": 21.5, "own_wavenumber_cm⁻¹": 408, "quartiles_cm⁻¹": [220, 450, 490]}, {"axis": "0.72 0.02 0.69", "force_constant_eV/Å²": 6.82, "own_wavenumber_cm⁻¹": 230, "quartiles_cm⁻¹": [130, 180, 230]}, {"axis": "-0.39 -0.82 0.42", "force_constant_eV/Å²": 0.93, "own_wavenumber_cm⁻¹": 85, "quartiles_cm⁻¹": [50, 50, 50]}]}], "bonds_by_method_Å": {"mean from Cl#1 to Si#2 and Si#3": {"r²SCAN": 2.139, "PBEsol": 2.167, "RPBE": 2.168}}, "host_crystal": {"primitive_cell_Å": ["0.0000 2.7221 -2.7221", "-2.7221 -2.7221 0.0000", "0.0000 2.7221 2.7221"], "supercell_matrices": {"216 sites": [[-3, -6, -3], [-3, 0, 3], [-3, 0, -3]]}}, "run_times": ["r²SCAN relaxation, force constants and local modes, in VASP, in the main cell (217 atoms): 2,580 s on 32 vCPUs (Intel Xeon).", "r²SCAN relaxation and displacements, in VASP, in the small cell (65 atoms): 390 s on 16 vCPUs (AMD EPYC).", "PBEsol relaxation and displacements, in VASP, in the main cell (217 atoms): 764 s on 32 vCPUs (Intel Xeon).", "RPBE relaxation and displacements, in VASP, in the main cell (217 atoms): 1,029 s on 32 vCPUs (AMD EPYC).", "r²SCAN single point at another spin, in VASP, in the main cell (217 atoms): 428 s on 32 vCPUs (AMD EPYC)."]}